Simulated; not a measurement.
{"formula": "Cs4AtCl3", "space_group": "Cmmm", "property": "orbital make-up of the electronic states", "method": {"name": "r²SCAN+rVV10, with Löwdin's projections of the states", "program": "our DFT code", "known_error": "In our tests on 61 crystals, our DFT code and VASP agreed within 0.05 eV on a centre and 1 point on a share nine times in ten, but another choice of orbitals often changes a share by 10 to 60% of itself, and typically moves a centre by 0.1 eV, or by 0.3 for an early metal's d and 0.7 for a metal's p."}, "notes": ["Our DFT code projects the states on free atoms' orbitals, made orthogonal by Löwdin's method, and our own script averages over energy, so counts and shares are approximate.", "A shell's centre is the mean energy of the middle 80% of its filled states, over all its element's atoms, and its marks are the means around their 10% and 90% points. Its count includes its share of the bonds, so a formally empty shell has one too.", "Energies are from the valence-band top, and states are counted down to −17 eV. A shell may have gaps between its marks, so its centre is a mean and needn't be a level. Weight in a distant band can pull a mark far out, and the centre too.", "The shares of the highest filled and the lowest empty state are means over any states that are degenerate with them. Those within 0.3 eV can differ, since a flatter band nearby can outweigh that state.", "The empty d shell of Cs isn't projected on, so the other atoms' shares take in part of that weight.", "These states are calculated without spin–orbit coupling, which would split At 6p and Cs 5p.", "The remaining notes are on the crystal's structure and ground state.", "Nearly all the compounds of At from which the hull is built are copies of like elements' compounds, so a missing competing phase is likelier than usual.", "Spin–orbit coupling, left out unless a result names it, is strong in At. In our r²SCAN tests it raised four astatides' formation energies by 0.2 eV per At atom, lowered KAtF₄'s by as much, and narrowed the astatides' gaps by up to 0.9 eV.", "The gap in r²SCAN+rVV10 is typically 20 to 30% too narrow, by our tests.", "With spin–orbit coupling a gap in r²SCAN+rVV10 is usually too narrow, so it needn't be nearer the real one than the gap without."], "caution": "Some of these results are doubtful; see the notes after them.", "structure": {"cell": {"a": 10.121, "b": 14.341, "c": 5.07}, "sites": [["Cs", "4g", 0.2251, 0, 0], ["Cs", "4j", 0, 0.2383, 0.5], ["At", "2c", 0.5, 0, 0.5], ["Cl", "2d", 0, 0, 0.5], ["Cl", "4e", 0.25, 0.25, 0]], "relaxed_in": "r²SCAN+rVV10", "starting_structure": "a guess, made by putting other elements into another crystal's structure, with its cell estimated from like compounds, by learned potentials and a fit to DFT's volumes"}, "values": {"filled_shells": {"Cs 5p": {"electrons_per_atom": 6.0, "centre_eV": -7.0, "lower_mark_eV": -7.2, "upper_mark_eV": -6.9}, "At 6p": {"electrons_per_atom": 5.7, "centre_eV": -0.32, "lower_mark_eV": -0.6, "upper_mark_eV": -0.1}, "Cl 3p": {"electrons_per_atom": 5.8, "centre_eV": -1.3, "lower_mark_eV": -1.7, "upper_mark_eV": -1.0}}, "shares_within_0.3_eV_of_the_valence_band_top_percent": {"At 6p": 92, "Cl 3p": 3, "the rest": 5}, "shares_within_0.3_eV_of_the_conduction_band_bottom_percent": {"Cl 3p": 1, "At 6p": 1, "the rest": 98}, "shares_of_the_highest_filled_state_percent": {"At 6p": 96, "Cl 3p": 2, "the rest": 2}, "shares_of_the_lowest_empty_state_percent": {"the rest": 100}}, "ground_state": {"method": "r²SCAN+rVV10", "program": "our DFT code", "energy_above_hull_meV_per_atom": 67, "magnetic_order": "none"}, "notes_on_the_results": {"notes": ["The highest energy at which Cs 5p holds most of the states is −6.85 eV, and the next band begins 5.05 eV above that.", "The rest of the states lies in shells that aren't named, such as most elements' outer s, or in no orbital, as between the atoms. At the conduction-band bottom it is so large that the named shells are a poor description. Most metals' empty p shells aren't projected on, so their neighbours' counts and shares take in part of that weight."]}, "run_times": {"this_property": ["Our DFT code, r²SCAN+rVV10 single point with density of states (8 atoms, 45 k-points, 539-point k-mesh for the density of states): 22 s on 16 vCPUs (Intel Xeon)."]}}